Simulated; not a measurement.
{"formula": "Y3WO6(BO3)", "space_group": "P6_3", "property": "Bader charges", "method": {"name": "r²SCAN, with Bader's analysis of the density", "program": "our DFT code", "known_error": "In our tests on over 100 crystals, our DFT code's and VASP's mean charges of an element differed by 0.01 e in the median, and by about 0.3 e at most, in perchlorates, where our DFT code's match a calculation with all the electrons."}, "notes": ["Sites are numbered by element in the order of the structure's list, and are given only where an element's atoms differ by 0.05 e or more.", "A Bader charge is not an oxidation state: in a salt it's usually smaller, and in an alloy it also counts how the atoms share the space.", "Our own script averages the atoms' charges, and gives any maximum of the density on a bond between two like atoms of a non-metal or metalloid to those atoms.", "The values leave out spin–orbit coupling.", "The remaining notes are on the crystal's structure and ground state.", "In a wide-gap oxide of Ti, V, Nb, Ta, Mo or W, the gap in r²SCAN is typically 0 to 15% below the measured edge of absorption, by our tests."], "structure": {"cell": {"a": 8.467, "c": 5.341}, "sites": [["Y", "6c", 0.0822, 0.3579, 0], ["W", "2b", "1/3", "2/3", 0.4587], ["B", "2a", 0, 0, 0.3329], ["O", "6c", 0.0556, 0.1819, 0.3424], ["O", "6c", 0.1331, 0.6175, 0.2252], ["O", "6c", 0.1982, 0.733, 0.6668]], "relaxed_in": "r²SCAN", "starting_structure": "a guess, made by putting other elements into another crystal's structure, and relaxing or resizing it with learned potentials"}, "values": {"mean_charges_e": {"Y": 2.3, "W": 3.12, "B": 2.4, "O": -1.38}, "charges_of_unlike_sites_e": {"O1": -1.57, "O2": -1.32, "O3": -1.24}, "mean_basin_volumes_Å3": {"Y": 12.2, "W": 8.8, "B": 1.4, "O": 13.2}}, "ground_state": {"method": "r²SCAN", "program": "our DFT code", "energy_above_hull_meV_per_atom": 9, "magnetic_order": "none"}, "run_times": {"this_property": ["Our DFT code, r²SCAN single point with Bader charges (28 atoms, 175 k-points): 18 s on 16 vCPUs (AMD EPYC)."]}}